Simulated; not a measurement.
{"formula": "Mg6Ni7Al16", "space_group": "Fm-3m", "property": "Bader charges", "method": {"name": "r²SCAN, with Bader's analysis of the density", "program": "our DFT code", "known_error": "In our tests on over 100 crystals, our DFT code's and VASP's mean charges of an element differed by 0.01 e in the median, and by about 0.3 e at most, in perchlorates, where our DFT code's match a calculation with all the electrons."}, "notes": ["Sites are numbered by element in the order of the structure's list, and are given only where an element's atoms differ by 0.05 e or more.", "A Bader charge is not an oxidation state: in a salt it's usually smaller, and in an alloy it also counts how the atoms share the space.", "Our own script averages the atoms' charges, and gives any maximum of the density on a bond between two like atoms of a non-metal or metalloid to those atoms.", "Electrons between the atoms, as in an electride, count as an atom's unless the density has a maximum there."], "values": {"mean_charges_e": {"Mg": 1.53, "Ni": -3.72, "Al": 1.05}, "charges_of_unlike_sites_e": {"Ni1": -4.08, "Ni2": -3.66, "Al1": 1.33, "Al2": 0.78}, "mean_basin_volumes_Å3": {"Mg": 6.8, "Ni": 29.1, "Al": 11.5}}, "structure": {"cell": {"a": 11.96}, "sites": [["Mg", "24e", 0.3062, 0, 0], ["Ni", "4a", 0, 0, 0], ["Ni", "24d", 0, 0.25, 0.25], ["Al", "32f", 0.1177, 0.1177, 0.1177], ["Al", "32f", 0.3318, 0.3318, 0.3318]], "relaxed_in": "r²SCAN", "starting_structure": "a guess, made by putting other elements into another crystal's structure, and relaxing or resizing it with learned potentials"}, "ground_state": {"method": "r²SCAN", "program": "our DFT code", "energy_above_hull_meV_per_atom": 0, "magnetic_order": "none"}, "run_times": {"this_property": ["Our DFT code, r²SCAN single point with Bader charges (29 atoms, 6×6×6 k-mesh): 25 s on 16 vCPUs (AMD EPYC)."]}}